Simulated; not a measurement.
{"material": "P6₃/mmc V₂GaC(0001) on I4₁/amd YPO₄(110)", "family": "metals on semiconductors and insulators", "design": {"substrate": "YPO4", "film": "V2GaC", "fit": 1}, "method": "One abrupt interface between two stoichiometric slabs in vacuum, at 0 K, with the film strained to the substrate. Indices are on the axes of each space group's standard setting. Each crystal was relaxed beforehand in r²SCAN+rVV10 in VASP. The learned potential PET-MAD ranked its faces and endings, and with D3 chose the arrangement, and but for magnetic metals and some other magnets set the film's thinning and inner displacements and each slab's far face, which DFT holds as they are. r²SCAN+rVV10 in our DFT code (PAW, 480 eV, dipole correction) relaxed up to 6 Å on each side of the interface, and the same atoms of each slab alone, for up to three pairs of endings. The values are those of the pair with the highest work of separation less the cost of its two cuts, which is the potential's less what the bare slabs gain in DFT. Band edges are those of the unstrained bulk crystals in HSE06, plus any spin–orbit shift from r²SCAN in VASP, lined up by the atoms' potentials in each slab's middle, and followed to the interface along any field there.", "check_against_measurements": {"summary": "The barriers were compared with published measurements on 249 pairs, whatever face was measured and with a pair's two barriers related by its measured gap, and were 0.45 eV off for electrons and 0.53 for holes (root mean square), with the largest misses on wide gaps. Their differences between two substrates under one metal beat predicting none, though for electrons only narrowly without the gaps of over 5 eV, but those between two metals on one substrate didn't: they were 0.44 eV off against 0.38, though 70% of those measured at 0.2 eV or more had the right sign. The works were compared with those of 62 pairs, mostly from liquid drops on ceramics or glass and then raised by 28% (the median by which the solid metals' calculated surface energies exceed their liquids' measured surface tensions), and were 0.76 J/m² too high on average, most of all on nitrides, SiC and diamond, and their differences were worse than predicting none (1.04 against 0.54 J/m²). The dipole is unchecked. Where two metals' barriers were calculated to differ by 0.65 eV or more, the measured difference was typically a third of that, so a ranking of metals is the calculation's, and may not hold in real contacts. The 25 electron barriers that were calculated at 0.6 eV or less, with 1.5 eV or more for holes, were 0.5 eV too low on average. About a fifth of the library was added after this comparison: most of its magnets, ordered alloys and semimetals, every crystal of over 24 atoms, and those with Pr, Nd or a noble gas. Eleven electron barriers with those metals, seven of them Cr's, were then 0.77 eV off, or 0.43 without Cr on BN, which was 2.2 eV too low. Three more were stopped unfinished.", "properties": {"electron barrier": {"bar": "missed, with an error in a change of substrate of 0.63 eV, against a bar of 0.40 and 1.31 for predicting no change", "least_change_taken_as_resolved": "0.65 eV"}, "hole barrier": {"bar": "missed, with an error in a change of substrate of 0.80 eV, against a bar of 0.40 and 1.71 for predicting no change", "least_change_taken_as_resolved": "0.8 eV"}}, "failed": {"a barrier's change between two metals on one substrate": "an error of 0.44 eV, against a bar of 0.40 and 0.38 for predicting no change", "work of separation": "an error in a change of 1.04 J/m², against a bar of 0.45 and 0.54 for predicting no change"}}, "known_limit": "Against measurements of liquid metals on crystals with a gap, this method's works of separation did worse than predicting no change. They are those of ideal, clean faces, and can be many times the measured ones, above all on diamond, SiC and nitrides.", "warnings": ["Nothing tests how far the two crystals would react in time, or whether this interface could be grown. Other faces, endings or oxygen contents can give very different values."], "substrate": {"formula": "YPO4", "space_group": "I4_1/amd", "lattice_lengths_A": [6.861, 6.861, 6.022], "face": "(110)", "cells_in_the_ending": 1, "outer_planes_before_relaxing": "O₂, YP at 0.9 Å, O₂ at 1.7 Å, O₂ at 2.4 Å", "on_the_relaxed_bare_face": "each element's outermost atom lies at a depth of 0.0 Å for O, 0.8 Å for P and 1.0 Å for Y", "hse06_gap_eV": 7.87, "r2scan_rvv10_gap_without_spin_orbit_coupling_eV": 6.61, "spin_orbit_coupling_included": true, "bare_ionisation_energy_eV": 8.97, "bare_electron_affinity_eV": 1.1}, "film": {"formula": "V2GaC", "space_group": "P6_3/mmc", "lattice_lengths_A": [2.912, 2.912, 12.758], "face": "(0001)", "cells_in_the_ending": 1, "outer_planes_before_relaxing": "V, C at 1.1 Å, V at 2.2 Å", "on_the_relaxed_bare_face": "each element's outermost atom lies at a depth of 0.0 Å for V, 1.0 Å for C and 4.3 Å for Ga", "note": "The lattice lengths are the unstrained crystal's, and the bare levels the strained film's.", "bare_work_function_eV": 4.82}, "fit": "4 cells of V₂GaC(0001) on 1 of YPO₄(110), with [2-1-10] along [1-1-1], in 29.2 Å² and 80 atoms; the film is strained by +3.4% and −3.8% in the plane and +0.2% along its normal", "values": {"electron_barrier_eV": 2.46, "hole_barrier_eV": 5.41, "work_of_separation_J_per_m2": 1.66, "shortest_distance_across_A": 2.11, "interface_dipole_eV": 1.25}, "standard_errors": {}, "definitions": {"electron_barrier_eV": "The substrate's conduction edge less the Fermi level.", "hole_barrier_eV": "The Fermi level less the substrate's valence edge.", "work_of_separation_J_per_m2": "The energy to part the interface into two relaxed slabs, with the film still strained.", "shortest_distance_across_A": "The shortest distance between an atom of the substrate and one of the film.", "interface_dipole_eV": "How far joining raises the film's levels against the substrate's, from where a common vacuum level puts them."}, "search": ["the learned potential PET-MAD, with D3's dispersion, relaxed 32 placings of 2 pairs of endings, and has a work of separation of 2.17 J/m² for this one", "YPO₄ ends, before relaxing and in one cell of its face, in O₂, YP at 0.9 Å, O₂ at 1.7 Å, O₂ at 2.4 Å", "V₂GaC ends, before relaxing and in one cell of its face, in V, C at 1.1 Å, V at 2.2 Å"], "other_endings": ["in the same DFT with V₂GaC ending in Ga, V at 2.1 Å, which ranks 0.48 J/m² behind: electron barrier 2.88 eV, hole barrier 4.99 eV, dipole +0.47 eV and work of separation 1.17 J/m², with a bare work function of 4.46 eV for V₂GaC and Ga–O nearest across (its joined cell's furthest atom, of Ga, moved 0.15 Å)"], "bonding": "shortest distance across 2.11 Å (V–O, the film's atom first); contacts within 1.17 times their covalent radii and 0.7 Å of both atoms' shortest: V–O 10.3 per nm² at 2.11–2.41 Å", "structure": {"cell_A": [[5.71, 0.0, 0.0], [-2.534, 5.117, 0.0], [0.0, 0.0, 44.8]], "symbols": "O O Y P O O O O Y P O O O O Y P O O O O Y P O O O O Y P O O O O Y P O O O O Y P O O O O Y P O O Ga V C V Ga V C V Ga V C V Ga V C V Ga V C V Ga V C V Ga V C V Ga V C V", "substrate_atoms": 48, "positions_from_the_learned_potential_A": [[4.5, 1.25, 6.75], [-1.32, 3.86, 6.74], [0.32, 5.11, 7.75], [4.44, 2.56, 7.55], [3.17, 2.28, 8.44], [0.0, 2.84, 8.45], [1.24, 0.35, 9.26], [1.93, 4.77, 9.26], [1.59, 2.56, 10.08], [5.71, 0.0, 10.1], [-0.21, 1.26, 10.95], [3.38, 3.85, 10.95], [0.53, 3.85, 11.67], [2.64, 1.26, 11.67], [-1.27, 2.56, 12.53], [2.85, 0.0, 12.53], [-0.91, 4.75, 13.38], [4.08, 0.36, 13.38], [2.82, 2.92, 14.1], [0.36, 2.19, 14.1], [-0.0, 0.0, 14.95], [1.59, 2.56, 14.95], [1.37, 3.82, 15.8], [1.81, 1.3, 15.8], [4.66, 1.3, 16.53], [-1.49, 3.82, 16.53], [2.85, 0.0, 17.38], [-1.27, 2.56, 17.38], [3.22, 2.19, 18.23], [-0.04, 2.92, 18.23], [1.23, 0.36, 18.95], [1.95, 4.75, 18.95], [1.59, 2.56, 19.8], [-0.0, 0.0, 19.8], [-0.22, 1.25, 20.68], [3.39, 3.86, 20.68], [0.56, 3.85, 21.44], [2.63, 1.26, 21.43], [4.44, 2.56, 22.2], [0.32, 5.12, 22.27], [-0.9, 4.73, 23.13], [4.06, 0.39, 23.15], [2.79, 2.95, 23.84], [0.34, 2.19, 23.86], [-2.52, 5.11, 24.63], [1.58, 2.56, 24.69], [1.33, 3.79, 25.62], [1.86, 1.29, 25.54], [1.18, 4.59, 38.06], [-0.31, 3.74, 35.97], [2.35, 0.32, 34.87], [1.2, 4.57, 33.76], [-0.29, 3.72, 31.67], [1.18, 4.57, 29.59], [2.35, 0.29, 28.42], [-0.27, 3.7, 27.33], [-1.68, 4.59, 38.06], [2.55, 3.74, 35.97], [5.2, 0.32, 34.87], [-1.66, 4.57, 33.76], [2.58, 3.71, 31.66], [-1.65, 4.57, 29.55], [5.18, 0.34, 28.48], [2.52, 3.79, 27.4], [2.44, 2.03, 38.06], [0.96, 1.18, 35.97], [1.08, 2.88, 34.87], [2.47, 2.01, 33.76], [0.99, 1.16, 31.66], [2.47, 2.01, 29.56], [1.07, 2.86, 28.45], [0.94, 1.13, 27.39], [-0.41, 2.03, 38.06], [3.82, 1.18, 35.97], [3.93, 2.88, 34.87], [-0.39, 2.01, 33.76], [3.84, 1.16, 31.67], [-0.4, 2.03, 29.56], [3.94, 2.9, 28.42], [3.81, 1.21, 27.38]], "relaxed_positions_A": [[4.5, 1.25, 6.75], [-1.32, 3.86, 6.74], [0.32, 5.11, 7.75], [4.44, 2.56, 7.55], [3.17, 2.28, 8.44], [0.0, 2.84, 8.45], [1.24, 0.35, 9.26], [1.93, 4.77, 9.26], [1.59, 2.56, 10.08], [5.71, 0.0, 10.1], [-0.21, 1.26, 10.95], [3.38, 3.85, 10.95], [0.53, 3.85, 11.67], [2.64, 1.26, 11.67], [-1.27, 2.56, 12.53], [2.85, 0.0, 12.53], [-0.91, 4.75, 13.38], [4.08, 0.36, 13.38], [2.82, 2.92, 14.1], [0.36, 2.19, 14.1], [0.0, 0.0, 14.95], [1.59, 2.56, 14.95], [1.37, 3.82, 15.8], [1.81, 1.3, 15.8], [4.66, 1.3, 16.53], [-1.49, 3.82, 16.53], [2.85, 0.0, 17.38], [-1.27, 2.56, 17.38], [3.22, 2.19, 18.23], [-0.04, 2.92, 18.23], [1.23, 0.36, 18.95], [1.95, 4.75, 18.95], [1.59, 2.56, 19.8], [0.0, 0.0, 19.8], [-0.22, 1.26, 20.66], [3.39, 3.85, 20.66], [0.55, 3.85, 21.39], [2.63, 1.26, 21.39], [4.43, 2.55, 22.24], [0.32, 5.11, 22.24], [-0.91, 4.73, 23.09], [4.06, 0.38, 23.11], [2.78, 2.94, 23.81], [0.34, 2.18, 23.82], [-2.53, 5.1, 24.67], [1.58, 2.54, 24.67], [1.33, 3.77, 25.59], [1.84, 1.27, 25.51], [1.2, 4.64, 38.07], [-0.29, 3.78, 35.98], [2.37, 0.36, 34.88], [1.22, 4.62, 33.77], [-0.23, 3.74, 31.69], [1.21, 4.61, 29.6], [2.38, 0.34, 28.43], [-0.28, 3.73, 27.39], [-1.66, 4.64, 38.07], [2.57, 3.78, 35.98], [5.22, 0.36, 34.88], [-1.64, 4.62, 33.77], [2.63, 3.74, 31.68], [-1.62, 4.61, 29.58], [5.2, 0.37, 28.5], [2.54, 3.83, 27.43], [2.46, 2.08, 38.07], [0.98, 1.22, 35.98], [1.1, 2.92, 34.88], [2.49, 2.06, 33.77], [1.04, 1.18, 31.68], [2.49, 2.04, 29.59], [1.1, 2.9, 28.47], [0.95, 1.19, 27.43], [-0.39, 2.08, 38.07], [3.84, 1.22, 35.98], [3.95, 2.92, 34.88], [-0.37, 2.06, 33.77], [3.89, 1.18, 31.69], [-0.37, 2.06, 29.6], [3.95, 2.93, 28.46], [3.84, 1.27, 27.42]], "largest_force_eV_per_A": 0.077}, "run_times": ["structure search with the learned potential PET-MAD and D3 (80 atoms): 246 s on 16 vCPUs (AMD EPYC).", "r²SCAN+rVV10 potentials and edges of a bulk crystal in our DFT code (12 atoms): 15 s on 16 vCPUs (Intel Xeon).", "HSE06 band edges of a bulk crystal in our DFT code (12 atoms): 9 s on 16 vCPUs (AMD EPYC).", "r²SCAN+rVV10 relaxation of a slab in our DFT code, 5 runs (32 to 80 atoms): 39 to 378 s each on 16 vCPUs (AMD EPYC, Intel Xeon).", "r²SCAN+rVV10 single point of a slab in our DFT code, 5 runs (32 to 80 atoms): 13 to 222 s each on 16 vCPUs (AMD EPYC, Intel Xeon)."]}